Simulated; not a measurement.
{"formula": "Ba2InAsS5", "space_group": "Cmc2_1", "property": "phonon spectrum", "method": {"name": "harmonic phonons by finite displacements in r²SCAN+rVV10", "program": "Our DFT code for the forces and phonopy 4.13 for the interpolation, with our own scripts for the force constants and sums", "known_error": "In our tests of r²SCAN, 11 of 136 crystals with a measured structure had an imaginary mode, and in 7 crystals whose lowest mode was at 20i to 73i cm⁻¹, VASP's lay within 9 cm⁻¹ of it."}, "notes": ["The force constants are from frozen waves at 6 distinct wavevectors, on a superlattice that is at least 8 Å across.", "The LO–TO splitting is from Born charges and ε∞ found by perturbation theory in our DFT code with r²SCAN.", "The optical frequencies at Γ are without the shift of the longitudinal modes.", "The zone's boundary is listed only where a wave doubles the cell.", "The dispersion's lines are in the reciprocal axes of the conventional cell, and run from Γ up to the wave that doubles the primitive cell. A point with * is interpolated, which is least sure for the lowest branches, and can make a real mode imaginary. At ζ = 0 the longitudinal modes have their shift for that direction. On a superlattice under 10 Å across, a low mode with * can be off by half or more, as one was in our test of HfVGe.", "A negative frequency is an imaginary one.", "Wavevectors q are in the reciprocal axes of the conventional cell. After ≡ comes the shortest equivalent one.", "The remaining notes are on the crystal's structure and ground state.", "The gap in r²SCAN+rVV10 is typically 20 to 30% too narrow, by our tests."], "caution": "Some of these results are doubtful; see the notes after them.", "values": {"has_imaginary_modes": true, "most_imaginary_frequency_cm-1": -152, "most_imaginary_at": "q = (1, 0, 0) ≡ (0, 1, 0)", "highest_frequency_cm-1": 381, "optical_frequencies_at_gamma_cm-1": [-151, -140, 49, 52, 59, 60, 61, 67, 69, 73, 76, 81, 87, 88, 94, 95, 98, 98, 99, 110, 118, 121, 130, 148, 149, 166, 171, 181, 182, 183, 185, 186, 192, 197, 200, 219, 220, 237, 237, 242, 256, 279, 284, 287, 289, 306, 307, 323, 340, 363, 366], "highest_longitudinal_frequency_at_gamma_cm-1": 381, "frequencies_at_zone_boundary_cm-1": {"q = (1, 0, 0) ≡ (0, 1, 0)": [-152, -140, 33, 43, 44, 44, 52, 53, 61, 62, 65, 69, 70, 76, 77, 80, 82, 93, 98, 100, 102, 105, 108, 112, 120, 132, 149, 149, 176, 178, 179, 181, 186, 186, 187, 193, 196, 200, 221, 230, 238, 242, 247, 252, 280, 289, 295, 299, 306, 307, 323, 340, 369, 381], "q = (1, 0, 1/2) ≡ (0, 1, 1/2)": [-146, -146, 44, 44, 50, 50, 50, 50, 57, 57, 68, 68, 74, 74, 74, 74, 90, 90, 97, 97, 101, 101, 114, 114, 126, 126, 149, 149, 176, 176, 180, 180, 186, 186, 190, 190, 198, 198, 225, 225, 243, 243, 247, 247, 285, 285, 296, 296, 306, 306, 332, 332, 375, 375], "q = (0, 0, 1/2)": [-146, -146, 28, 28, 36, 36, 51, 51, 66, 66, 66, 66, 69, 69, 79, 79, 88, 88, 97, 97, 107, 107, 117, 117, 132, 132, 148, 148, 169, 169, 182, 182, 184, 184, 195, 195, 198, 198, 225, 225, 238, 238, 253, 253, 284, 284, 292, 292, 306, 306, 337, 337, 364, 364], "q = (1/2, 1/2, 1/2)": [-139, -139, 58, 58, 65, 65, 68, 68, 73, 73, 78, 78, 84, 84, 94, 94, 106, 106, 114, 114, 123, 123, 133, 133, 140, 140, 143, 143, 163, 163, 182, 182, 191, 191, 201, 201, 207, 207, 213, 213, 218, 218, 230, 230, 279, 279, 285, 285, 315, 315, 334, 334, 353, 353], "q = (1/2, 1/2, 0)": [-139, -138, 57, 58, 60, 65, 67, 70, 70, 73, 75, 82, 84, 86, 94, 96, 107, 107, 113, 116, 120, 122, 130, 132, 141, 141, 143, 144, 163, 163, 182, 182, 190, 191, 201, 201, 206, 208, 213, 213, 215, 219, 230, 231, 278, 280, 285, 285, 315, 315, 330, 337, 353, 353]}, "dispersion_cm-1": {"(ζ, 0, 0)": {"ζ = 0": [-140, 0, 0, 0, 44, 49, 52, 59, 60, 61, 68, 69, 73, 76, 81, 87, 88, 94, 98, 98, 99, 110, 118, 121, 129, 130, 148, 149, 166, 171, 181, 182, 183, 187, 192, 197, 199, 219, 220, 237, 237, 239, 242, 256, 279, 284, 287, 289, 307, 323, 328, 340, 363, 366], "ζ = 1/2*": [-139, -138, 57, 58, 61, 65, 68, 69, 70, 74, 75, 83, 84, 84, 95, 96, 106, 107, 113, 117, 120, 123, 128, 132, 141, 141, 143, 144, 163, 163, 182, 183, 191, 191, 201, 201, 206, 208, 214, 214, 215, 219, 230, 231, 278, 279, 285, 285, 315, 315, 330, 337, 353, 353], "ζ = 1": [-152, -140, 33, 43, 44, 44, 52, 53, 61, 62, 65, 69, 70, 76, 77, 80, 82, 93, 98, 100, 102, 105, 108, 112, 120, 132, 149, 149, 176, 178, 179, 181, 186, 186, 187, 193, 196, 200, 221, 230, 238, 242, 247, 252, 280, 289, 295, 299, 306, 307, 323, 340, 369, 381]}, "(0, ζ, 0)": {"ζ = 0": [-151, -140, 0, 0, 0, 49, 52, 59, 60, 61, 67, 69, 73, 76, 81, 88, 88, 94, 95, 98, 99, 99, 112, 118, 121, 130, 149, 154, 166, 179, 181, 182, 183, 185, 187, 197, 200, 201, 219, 234, 237, 242, 245, 258, 279, 286, 287, 304, 306, 307, 323, 344, 363, 381], "ζ = 1/2*": [-151, -140, 20, 23, 37, 50, 52, 55, 57, 61, 67, 67, 71, 76, 80, 81, 93, 94, 96, 98, 100, 102, 109, 116, 120, 131, 149, 151, 170, 179, 179, 182, 184, 186, 187, 197, 198, 200, 220, 233, 236, 242, 249, 253, 279, 287, 290, 302, 306, 307, 323, 342, 366, 381], "ζ = 1": [-152, -140, 33, 43, 44, 44, 52, 53, 61, 62, 65, 69, 70, 76, 77, 80, 82, 93, 98, 100, 102, 105, 108, 112, 120, 132, 149, 149, 176, 178, 179, 181, 186, 186, 187, 193, 196, 200, 221, 230, 238, 242, 247, 252, 280, 289, 295, 299, 306, 307, 323, 340, 369, 381]}, "(0, 0, ζ)": {"ζ = 0": [-151, -140, 0, 0, 0, 49, 52, 59, 60, 61, 67, 69, 74, 76, 81, 87, 89, 94, 95, 98, 99, 110, 110, 120, 130, 131, 148, 149, 167, 171, 181, 182, 183, 185, 192, 196, 197, 200, 220, 232, 237, 239, 248, 256, 283, 284, 289, 296, 306, 307, 334, 340, 363, 366], "ζ = 1/4*": [-150, -142, 14, 19, 27, 40, 50, 59, 62, 65, 67, 67, 73, 77, 78, 80, 89, 90, 96, 99, 103, 109, 113, 119, 131, 131, 148, 149, 168, 170, 181, 182, 183, 185, 193, 196, 198, 199, 221, 229, 237, 239, 250, 255, 283, 284, 290, 294, 306, 307, 335, 339, 364, 365], "ζ = 1/2": [-146, -146, 28, 28, 36, 36, 51, 51, 66, 66, 66, 66, 69, 69, 79, 79, 88, 88, 97, 97, 107, 107, 117, 117, 132, 132, 148, 148, 169, 169, 182, 182, 184, 184, 195, 195, 198, 198, 225, 225, 238, 238, 253, 253, 284, 284, 292, 292, 306, 306, 337, 337, 364, 364]}}, "density_of_states": {"bin_width_cm-1": 20, "percent_of_modes": [0, 2, 6, 12, 9, 9, 7, 5, 4, 9, 8, 6, 2, 2, 6, 4, 4, 2, 2, 0], "percent_imaginary": 3.7}, "mean_frequency_cm-1": null, "zero_point_energy_meV_per_atom": null, "vibrational_entropy_J_per_K_mol_atoms": null, "isochoric_heat_capacity_J_per_K_mol_atoms": null}, "structure": {"cell": {"a": 4.073, "b": 18.028, "c": 12.615}, "sites": [["Ba", "4a", 0, 0.114, 0], ["Ba", "4a", 0, 0.1327, 0.3904], ["As", "4a", 0, 0.2243, 0.6716], ["In", "4a", 0, 0.4357, 0.2366], ["S", "4a", 0, 0.0431, 0.6294], ["S", "4a", 0, 0.2836, 0.0458], ["S", "4a", 0, 0.3082, 0.3194], ["S", "4a", 0, 0.3475, 0.6921], ["S", "4a", 0, 0.4974, 0.905]], "relaxed_in": "r²SCAN+rVV10", "starting_structure": "a guess, made by putting other elements into a known structure and scaling its cell"}, "ground_state": {"method": "r²SCAN+rVV10", "program": "our DFT code", "energy_above_hull_meV_per_atom": 50, "magnetic_order": "none"}, "notes_on_the_results": {"notes": ["There are imaginary modes at 6 of the 6 wavevectors that were calculated. The lowest calculated mode is 152i cm⁻¹ at the zone-boundary point q = (1, 0, 0) ≡ (0, 1, 0). It has 55% of its kinetic energy on As and 44% on S, and moves the atoms mostly along a. So the crystal would distort at 0 K, unless zero-point motion prevents it. Heat can make such a structure stable, which harmonic phonons can't show.", "The sums over the modes don't count as values, since they need every mode to be real. With every imaginary mode, which is 3.7% of all, taken as a real one of the same size, the sums over the zone give a mean frequency of 166 cm⁻¹, a zero-point energy of 30.9 meV per atom, and at 298 K an entropy of 35.4 and a heat capacity of 23.3 J/(K·mol of atoms). The lowest gap in the spectrum runs from 258 to 278 cm⁻¹."]}, "run_times": {"this_property": ["Our DFT code, r²SCAN+rVV10 single point, 145 runs: from 9 s (18 atoms, 64 k-points) to 2.0 min (36 atoms, 32 k-points) on 16 vCPUs, summing to 1.7 h.", "Our DFT code, r²SCAN DFPT permittivity and Born charges with their ground state (18 atoms, 40 k-points, further k-points of its own for the field's response): 66 s on 16 vCPUs (Intel Xeon).", "phonopy, phonon spectrum and thermal properties from given force constants (18 atoms): 4 s on 4 vCPUs (AMD EPYC).", "phonopy, phonon density of states from given force constants (18 atoms): 2 s on 4 vCPUs (AMD EPYC).", "phonopy, phonon dispersion from given force constants (18 atoms): 2 s on 4 vCPUs (AMD EPYC).", "Together these used 27 vCPU-hours."]}}